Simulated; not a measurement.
{"series": "Adsorption of the compounds MCl4 on AlN(0001), with NH₂ on three in four of the top Al atoms and NH₃ on the rest, beyond DFT", "what_changes": "the central atom M", "about": "These values are gathered from the members' own records, and the series may have further members that aren't given here. A pair of members is compared in the methods that have both. The methods disagree on it if two put it in opposite orders, each by more than any stated margin, and it's otherwise too close to tell if one is within that margin. Signs are counted likewise. A percentage is null where the mean size is within the margin. Agreement between methods doesn't show that they're right.", "quantities": [{"quantity": "adsorption energy, in eV", "methods_and_checks": ["Plane-wave PAW DFT, with one adsorbate in a periodic slab's cell. A learned potential proposed the poses, r²SCAN+rVV10 relaxed the best, and the other functionals took its lowest structure, which they relaxed again on metals and left as it was elsewhere, so another form may be lower in them. Each value is for the lowest structure found in which the adsorbate stays whole, counted from the clean slab and the free adsorbate, and is negative for binding. A member that reacted in every start, or in effect in its lowest structure, is missing. Reactions weren't searched for and no barrier was calculated, so a member with no remark on a lower product may be only metastable too. Members can also differ in their cell, as each one's coverage shows, and unlike surfaces in their slab's thickness and in how fully they're ended. The methods beyond DFT are single points on r²SCAN+rVV10's structures. The RPA takes the whole slab and PBEsol's orbitals, and rSE adds renormalised single excitations. A CCSD(T)-corrected value is RPA+rSE's on the slab, or failing that r²SCAN+rVV10's, plus CCSD(T)'s difference from it on a capped cluster."], "members": [{"member": "SiCl4", "note": "1.0 per nm²; no bond to the surface; the search also met a lower product of a reaction, at -1.38 eV in r²SCAN+rVV10; in r²SCAN+rVV10 its class is unchecked against measurements; in RPA+rSE its class is unchecked against measurements", "RPA+rSE": -0.35, "RPA": -0.26, "r²SCAN+rVV10": -0.4, "rev-vdW-DF2": -0.35, "RPBE-D3": -0.39, "HSE06-D3": -0.47, "ωB97M-V": -0.44}, {"member": "TiCl4", "note": "1.0 per nm²; Ti bonded to the surface's N at 2.13 Å, hydrogen-bonded; in r²SCAN+rVV10 its class is unchecked against measurements; in RPA+rSE its class is unchecked against measurements; a value beyond DFT has a doubt", "RPA+rSE": -0.87, "RPA": -0.44, "r²SCAN+rVV10": -0.65, "rev-vdW-DF2": -0.39, "RPBE-D3": -0.61, "HSE06-D3": -0.92, "ωB97M-V": -0.73}, {"member": "HfCl4", "note": "1.0 per nm²; Hf bonded to the surface's N at 2.29 Å, hydrogen-bonded; in r²SCAN+rVV10 its class is unchecked against measurements; in RPA+rSE its class is unchecked against measurements", "RPA+rSE": -1.69, "RPA": -1.42, "r²SCAN+rVV10": -1.65, "rev-vdW-DF2": -1.3, "RPBE-D3": -1.36, "HSE06-D3": -1.94, "ωB97M-V": -1.86}], "agreement": {"margin": 0.05, "all methods": {"on_each_member's_sign": {"agree": 3, "disagree": 0}, "on_each_pair's_order": {"agree": 2, "disagree": 0, "too_close_to_tell": 1}}, "RPA against RPA+rSE": {"on_each_member's_sign": {"agree": 3, "disagree": 0}, "on_each_pair's_order": {"agree": 3, "disagree": 0}, "mean_difference": 0.263, "mean_absolute_difference_as_percent_of_the_mean_size": 27.1, "mean_absolute_difference_in_changes_between_members_as_percent_of_their_mean_size": 25.4}, "r²SCAN+rVV10 against RPA+rSE": {"on_each_member's_sign": {"agree": 3, "disagree": 0}, "on_each_pair's_order": {"agree": 3, "disagree": 0}, "mean_difference": 0.07, "mean_absolute_difference_as_percent_of_the_mean_size": 10.7, "mean_absolute_difference_in_changes_between_members_as_percent_of_their_mean_size": 20.1}, "rev-vdW-DF2 against RPA+rSE": {"on_each_member's_sign": {"agree": 3, "disagree": 0}, "on_each_pair's_order": {"agree": 2, "disagree": 0, "too_close_to_tell": 1}, "mean_difference": 0.29, "mean_absolute_difference_as_percent_of_the_mean_size": 29.9, "mean_absolute_difference_in_changes_between_members_as_percent_of_their_mean_size": 35.8}, "RPBE-D3 against RPA+rSE": {"on_each_member's_sign": {"agree": 3, "disagree": 0}, "on_each_pair's_order": {"agree": 3, "disagree": 0}, "mean_difference": 0.183, "mean_absolute_difference_as_percent_of_the_mean_size": 21.6, "mean_absolute_difference_in_changes_between_members_as_percent_of_their_mean_size": 27.6}, "HSE06-D3 against RPA+rSE": {"on_each_member's_sign": {"agree": 3, "disagree": 0}, "on_each_pair's_order": {"agree": 3, "disagree": 0}, "mean_difference": -0.14, "mean_absolute_difference_as_percent_of_the_mean_size": 14.4, "mean_absolute_difference_in_changes_between_members_as_percent_of_their_mean_size": 14.9}, "ωB97M-V against RPA+rSE": {"on_each_member's_sign": {"agree": 3, "disagree": 0}, "on_each_pair's_order": {"agree": 3, "disagree": 0}, "mean_difference": -0.04, "mean_absolute_difference_as_percent_of_the_mean_size": 13.7, "mean_absolute_difference_in_changes_between_members_as_percent_of_their_mean_size": 23.1}}}]}